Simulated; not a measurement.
{"property": "how strain changes a point defect's energies", "host": "β-Ga2O3", "formula": "Ga2O3", "defect": "Be on a site of Ga paired with a vacancy of O", "symbol": "Be_Ga–v_O", "method": "Plane-wave PAW DFT, in a supercell of 170 sites with one k-point away from Γ, Gaussian smearing of 0.01 eV and no symmetry, at 0 K and without vibrations, dispersion or spin–orbit coupling. Each charge starts from its own lowest site, structure and spin, which a search of many sites, rebonded shapes and random moves had found in r²SCAN and HSE06, without strain and with an older build. HSE06 relaxed the atoms to 0.005 eV/Å without strain, and to 0.01 at each strain of the series. DD-r²SCAN and r²SCAN each moved the atoms again, without strain. Each method has its own lattice and elastic constants, and its cutoff's middle is 510 eV in HSE06, 570 eV in DD-r²SCAN and 570 eV in r²SCAN. DD-r²SCAN is a dielectric-dependent global hybrid on r²SCAN, whose 26.5% of exact exchange is the inverse of r²SCAN's optical permittivity. G₀W₀ gives only the slope of the host's gap, on r²SCAN's orbitals and lattice and among 4×2×2 k-points, and warned that its gap or screening isn't converged. Each relaxed cell was searched for lower electronic states. A strained one starts from the unstrained structure and magnetic order, so another form may come lower under strain. Dipoles come from the stress less the perfect supercell's, averaged over the defect's own symmetry. Charged formation energies have Kumagai and Oba's correction, with r²SCAN's static permittivity and its slope in the strain. Their dipoles take the band edge's own slope, in place of the program's estimated offset.", "known_error": "Against measurements, and as a share of their mean size, HSE06 missed the volumes of 12 dopants in Si, Ge, GaAs and diamond by 20% on average, the pressure shifts of 16 levels in Si, Ge, GaAs and InP by 19%, and the traceless dipoles of 6 defects in Si and diamond by 26%, with every clear sign right. Most of those levels' shifts are largely the band's own. No other host was checked, and so no oxide or nitride.", "definitions": "Strain and stress are positive in tension. The conventional cell's a lies along x and its b in the plane of x and y, and tensors are listed as xx, yy, zz, yz, xz and xy. The elastic dipole is minus the formation energy's slope in the strain, with the atoms' chemical potentials fixed. The relaxation volume is that energy's slope in the pressure, where 1 Å³ is 6.24 meV/GPa. It's the crystal's change of volume at a fixed number of sites. An atom's listed neighbours are only its nearest, and may leave out bonds that are over about a tenth longer. So these volumes and the series leave out the new site that a vacancy's atom may take elsewhere, which its formation volume and enthalpy would include. A charged defect's values depend on where its electrons go, and have the Fermi level tied to the valence band's top unless they name the conduction band. Where a strain splits either edge, dipoles and slopes take its mean, while the series takes the highest valence state and the lowest conduction one. Under biaxial strain the crystal is a film on the named plane with a free face, and under uniaxial stress a bar along the named direction with free sides, both by linear elasticity. The values hold only for the printed form and its copies under the host's symmetry. Any form on an unlike site or along an unlike bond wasn't strained, though it can lie close in energy and have slopes of the other sign.", "notes": [], "host_crystal": {"space_group": "C2/m", "a_b_c_Å": {"HSE06": [12.279, 3.042, 5.808], "DD-r²SCAN": [12.163, 3.017, 5.77], "r²SCAN": [12.256, 3.04, 5.809]}, "β_in_HSE06_degrees": 103.8, "volume_per_atom_Å3": {"HSE06": 10.53, "DD-r²SCAN": 10.28, "r²SCAN": 10.51}, "bulk_modulus_GPa": {"HSE06": 181, "DD-r²SCAN": 197, "r²SCAN": 181}, "elastic_constants_in_HSE06_GPa": {"C11": 246, "C12": 127, "C13": 135, "C15": -19, "C22": 357, "C23": 81, "C25": 14, "C33": 358, "C35": 8, "C44": 52, "C46": 18, "C55": 76, "C66": 99}, "band_gap_eV": {"HSE06": 4.19, "DD-r²SCAN": 5.74, "r²SCAN": 3.02}, "gap_under_pressure_meV_per_GPa": {"HSE06": 46.3, "DD-r²SCAN": 44.7, "r²SCAN": 45.0, "G₀W₀": 53.8}, "dipole_to_add_per_unit_charge_for_the_conduction_band_in_HSE06_eV": [8.4, 7.8, 9.0, 0.0, -0.6, 0.0]}, "states": [{"charge": 1, "net_spin_μB": 0, "structure_in_HSE06": {"point_group_within_0.1_Å": "m", "in_words": "One Be has 3 O at 1.56 to 1.58 Å, and lies 0.64 Å from a site of Ga, which in the perfect crystal has 4 neighbours at a mean 1.84 Å. A site of O, which in the perfect crystal has 3 neighbours at a mean 1.91 Å, is empty, with 2 Ga at 2.22 to 2.23 Å and 1 Be at 2.47 Å from its middle.", "nearest_atoms_Å": ["Be 0.32 0.00 1.20", "O 1.05 -1.33 0.86", "O 1.05 1.34 0.88", "O -1.09 0.00 1.92", "Ga 0.11 -1.70 -2.57", "Ga 0.10 1.70 -2.57"]}, "Bader_charges_and_volumes_in_HSE06": "Be +1.75 e and 1.7 Å³; the perfect host's Ga +2.01 e and 7.7 Å³; the perfect host's O -1.34 e and 12.4 Å³", "elastic_dipole_eV": {"HSE06": [-9.2, -6.6, 1.5, 0.0, 1.1, 0.0], "DD-r²SCAN": [-9.6, -6.5, 1.4, 0.0, 1.3, 0.0], "r²SCAN": [-9.3, -6.4, 1.2, 0.0, 1.0, 0.0]}, "relaxation_volume_Å3": {"HSE06": -4.8, "DD-r²SCAN": -4.6, "r²SCAN": -5.0}, "relaxation_volume_with_the_Fermi_level_at_the_conduction_band_Å3": {"HSE06": 2.6, "DD-r²SCAN": 2.5, "r²SCAN": 2.2}, "slopes_of_the_formation_energy": {"meV_per_%_of_biaxial_strain": {"(0 0 1)": {"HSE06": 166, "DD-r²SCAN": 167, "r²SCAN": 164}}, "meV_per_%_of_strain_under_uniaxial_stress": {"[1 0 0]": {"HSE06": 73, "DD-r²SCAN": 77, "r²SCAN": 75}}}}, {"charge": -1, "net_spin_μB": 0, "structure_in_HSE06": {"point_group_within_0.1_Å": "m", "in_words": "One Be has 3 O at 1.57 to 1.60 Å, and lies 0.83 Å from a site of Ga, which in the perfect crystal has 6 neighbours at a mean 2.00 Å. A site of O, which in the perfect crystal has 3 neighbours at a mean 1.87 Å, is empty, with 2 Ga at 1.57 Å and 1 Be at 2.60 Å from its middle.", "nearest_atoms_Å": ["Be 1.29 0.00 -0.08", "Ga -2.23 -1.23 -0.20", "Ga -2.23 1.23 -0.20", "O 0.97 1.38 -0.76", "O 0.97 -1.38 -0.76", "O 2.50 0.00 0.96"]}, "Bader_charges_and_volumes_in_HSE06": "Be +1.75 e and 1.6 Å³", "elastic_dipole_eV": {"HSE06": [3.1, -12.4, -1.6, 0.0, -0.3, 0.0], "DD-r²SCAN": [3.0, -13.1, -2.2, 0.0, -0.2, 0.0], "r²SCAN": [2.9, -12.5, -2.4, 0.0, -0.1, 0.0]}, "relaxation_volume_Å3": {"HSE06": -2.4, "DD-r²SCAN": -2.5, "r²SCAN": -2.6}, "relaxation_volume_with_the_Fermi_level_at_the_conduction_band_Å3": {"HSE06": -9.8, "DD-r²SCAN": -9.7, "r²SCAN": -9.8}, "slopes_of_the_formation_energy": {"meV_per_%_of_biaxial_strain": {"(0 0 1)": {"HSE06": 84, "DD-r²SCAN": 88, "r²SCAN": 81}}, "meV_per_%_of_strain_under_uniaxial_stress": {"[1 0 0]": {"HSE06": -71, "DD-r²SCAN": -74, "r²SCAN": -73}}}}], "levels": [{"transition": "(+1/-1)", "notes": ["These charges' lowest forms are different centres, on unlike sites, along unlike axes or with their parts exchanged. So this level and its shifts hold only if the defect can move from one to the other."], "above_the_valence_band_eV": {"HSE06": 3.56, "DD-r²SCAN": 4.32, "r²SCAN": 2.64}, "growth_of_its_distance_from_the_valence_band_meV_per_GPa": {"HSE06": 8, "DD-r²SCAN": 7, "r²SCAN": 7}, "growth_of_its_distance_from_the_conduction_band_meV_per_GPa": {"HSE06": 39, "DD-r²SCAN": 38, "r²SCAN": 38}}], "agreement_of_the_methods": "Each of the defect's volumes and slopes has 3 methods. Of the 10 that aren't close to zero, they agree on every sign, and their range is a median 6% of the largest size. They agree on the order of the charges' volumes.", "series_in_HSE06": {"hydrostatic_pressure": {"volume_change_%": [-1.5, 0.0, 1.5], "pressure_GPa": [2.8, 0.0, -2.63], "band_gap_eV": [4.316, 4.19, 4.065], "charge_+1": {"change_in_formation_energy_meV": [-86, 0, 75], "the_same_at_the_conduction_band_meV": [40, 0, -50], "mean_distance_from_Be_to_its_3_nearest_O_Å": [1.559, 1.567, 1.574], "mean_distance_from_an_empty_site_of_O_to_its_neighbours_Å": [2.295, 2.308, 2.322]}, "charge_-1": {"change_in_formation_energy_meV": [-47, 0, 32], "mean_distance_from_Be_to_its_3_nearest_O_Å": [1.579, 1.581, 1.584], "mean_distance_from_an_empty_site_of_O_to_its_neighbours_Å": [1.887, 1.911, 1.934]}, "(+1/-1)_between_different_centres_above_the_valence_band_eV": [3.584, 3.564, 3.543]}, "biaxial_strain_on_(0 0 1)": {"strain_%": [-2.0, -1.0, 0.0, 1.0, 2.0], "stress_GPa": [-7.17, -3.62, 0.0, 3.62, 7.17], "volume_change_per_unit_strain": 1.39, "band_gap_eV": [4.386, 4.293, 4.19, 4.038, 3.861], "rise_of_the_valence_top_beyond_its_mean_slope_meV": [-2, -1, 0, 41, 98], "charge_+1": {"change_in_formation_energy_meV": [-357, -172, 0, 197, 390], "the_same_at_the_conduction_band_meV": [-161, -69, 0, 45, 61], "mean_distance_from_Be_to_its_3_nearest_O_Å": [1.547, 1.557, 1.567, 1.577, 1.587], "mean_distance_from_an_empty_site_of_O_to_its_neighbours_Å": [2.318, 2.313, 2.308, 2.305, 2.302]}, "charge_-1": {"change_in_formation_energy_meV": [-184, -89, 0, 35, 35], "mean_distance_from_Be_to_its_3_nearest_O_Å": [1.577, 1.578, 1.581, 1.584, 1.589], "mean_distance_from_an_empty_site_of_O_to_its_neighbours_Å": [1.857, 1.884, 1.911, 1.939, 1.966]}, "(+1/-1)_between_different_centres_above_the_valence_band_eV": [3.651, 3.606, 3.564, 3.483, 3.387]}, "uniaxial_stress_along_[1 0 0]": {"strain_%": [-1.0, 0.0, 1.0], "stress_GPa": [-1.6, 0.0, 1.59], "volume_change_per_unit_strain": 0.39, "band_gap_eV": [4.221, 4.19, 4.157], "charge_+1": {"change_in_formation_energy_meV": [-76, 0, 73], "the_same_at_the_conduction_band_meV": [-45, 0, 40], "mean_distance_from_Be_to_its_3_nearest_O_Å": [1.565, 1.567, 1.569], "mean_distance_from_an_empty_site_of_O_to_its_neighbours_Å": [2.316, 2.308, 2.301]}, "charge_-1": {"change_in_formation_energy_meV": [72, 0, -76], "mean_distance_from_Be_to_its_3_nearest_O_Å": [1.582, 1.581, 1.581], "mean_distance_from_an_empty_site_of_O_to_its_neighbours_Å": [1.892, 1.911, 1.93]}, "(+1/-1)_between_different_centres_above_the_valence_band_eV": [3.638, 3.564, 3.49]}}, "run_times": ["HSE06 relaxation and search for lower states of the perfect supercell, in the DFT code (170 atoms): 29 s on one H200.", "HSE06 relaxation and search for lower states, in the DFT code, 2 runs (169 atoms): 29 to 35 s each on one H100.", "HSE06 relaxations and searches for lower states under strain of the perfect supercell, in the DFT code, 2 runs (170 atoms): 53 to 57 s each on one H200.", "HSE06 relaxations and searches for lower states under strain of the perfect supercell, in the DFT code (170 atoms): 91 s on one H100.", "HSE06 relaxations and searches for lower states under strain, in the DFT code, 2 runs (169 atoms): 208 to 210 s each on one H100.", "DD-r²SCAN relaxation and search for lower states of the perfect supercell, in the DFT code (170 atoms): 42 s on one H200.", "DD-r²SCAN relaxation and search for lower states, in the DFT code, 2 runs (169 atoms): 41 s each on one H100.", "r²SCAN relaxation and search for lower states of the perfect supercell, in the DFT code (170 atoms): 139 s on 8 vCPUs (AMD EPYC).", "r²SCAN relaxation and search for lower states, in the DFT code, 2 runs (169 atoms): 275 to 318 s each on 8 vCPUs (AMD EPYC 9755, Intel Xeon 6975P-C)."]}